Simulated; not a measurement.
{"material": "amorphous Si₈₇Al₁₃ oxynitride with 19% N", "family": "silicate, aluminate and oxynitride glasses", "design": {"Al": 13, "Mg": 0, "Sr": 0, "La": 0, "Y": 0, "Sc": 0, "Ta": 0, "Ti": 0, "nitrogen": 19}, "nominal_atomic_percent": {"Si": 31.44, "Al": 4.7, "O": 51.73, "N": 12.13}, "method": "One small cell of this glass, which a learned potential quenched from the melt. r²SCAN in the DFT code relaxed the atoms without spin, in a cell whose volume the potential had set, and HSE06 was run on the result. A gap lies between a cell's highest filled and lowest empty levels at Γ, so tail and defect states count. The formation energy is from the elements' crystals and O₂ and N₂ molecules, with no correction. The quench is many orders of magnitude faster than any real melt's, and the glass has no hydrogen or pores, so a deposited film may be denser or lighter. This composition may crystallise, unmix or lose nitrogen when it is really melted.", "check_against_measurements": "None of these values has been checked against measurements.", "atoms_in_the_cell": {"Al": 4, "N": 10, "O": 43, "Si": 26}, "shows_crystalline_order": false, "formation_energy_ev_per_atom": -2.499, "r2scan_gap_ev": 4.24, "hse06_gap_ev": 5.221, "relaxation": {"converged": true, "steps": 5, "energy_change_ev": -0.1, "largest_force_left_ev_per_angstrom": 0.049}, "structure_from_the_learned_potential": {"cubic_cell_side_angstrom": 10.385, "positions_angstrom": {"Al": [[5.322, 4.13, 4.122], [8.747, 1.987, 2.271], [5.588, 2.2, 8.907], [6.617, 7.291, 3.283]], "N": [[7.746, 1.76, 0.765], [1.278, 5.765, 9.987], [9.235, 4.092, 9.991], [7.864, 6.79, 1.889], [10.196, 7.364, 3.242], [4.78, 5.082, 5.604], [4.516, 2.677, 7.541], [0.654, 0.454, 9.947], [4.898, 7.48, 7.255], [2.483, 6.676, 2.075]], "O": [[6.734, 9.609, 1.037], [5.138, 7.721, 2.1], [10.136, 8.132, 5.914], [0.134, 8.171, 9.518], [7.851, 8.802, 3.394], [4.574, 3.796, 2.579], [3.838, 4.975, 0.446], [6.21, 0.603, 9.151], [8.078, 1.125, 3.541], [9.955, 6.228, 7.891], [1.296, 3.083, 0.19], [7.76, 8.59, 7.442], [3.719, 0.945, 5.494], [7.278, 3.101, 8.982], [1.997, 1.166, 7.563], [9.641, 9.108, 1.372], [2.024, 7.32, 7.835], [4.221, 9.65, 0.623], [10.213, 10.008, 7.552], [7.277, 6.202, 7.773], [6.49, 5.321, 3.377], [3.801, 7.337, 4.462], [3.616, 5.26, 8.014], [2.488, 1.088, 1.421], [2.653, 3.389, 6.173], [3.572, 7.227, 9.84], [6.088, 7.93, 9.593], [6.27, 7.383, 4.959], [4.943, 2.637, 0.082], [6.53, 4.512, 0.786], [6.064, 10.264, 4.743], [0.02, 1.696, 1.986], [8.709, 4.128, 7.107], [1.07, 5.86, 4.519], [8.542, 9.981, 9.63], [9.906, 2.136, 8.103], [8.876, 6.043, 5.457], [8.367, 3.813, 2.106], [5.69, 2.526, 4.638], [2.983, 9.219, 2.82], [0.424, 4.943, 1.915], [4.584, 0.84, 2.899], [8.555, 10.148, 5.588]], "Si": [[6.514, 7.644, 8.006], [3.189, 1.915, 6.719], [10.171, 6.873, 4.889], [0.416, 4.45, 0.327], [3.564, 7.722, 2.915], [9.127, 9.17, 6.705], [7.47, 5.184, 2.088], [7.617, 10.214, 4.305], [3.586, 0.059, 1.918], [3.97, 4.198, 6.83], [0.556, 0.877, 8.268], [1.092, 1.573, 0.812], [4.92, 6.803, 5.601], [1.004, 6.152, 2.862], [8.952, 8.021, 2.337], [7.282, 0.348, 10.328], [8.658, 5.734, 7.047], [5.511, 8.654, 0.576], [9.966, 9.513, 10.212], [4.83, 3.887, 1.026], [2.762, 6.156, 0.423], [0.747, 6.883, 8.776], [8.903, 3.319, 8.459], [7.776, 3.358, 0.27], [4.999, 1.097, 4.461], [3.564, 6.878, 8.204]]}}, "structure_relaxed_by_dft": {"cubic_cell_side_angstrom": 10.385, "positions_angstrom": {"Al": [[5.294, 4.114, 4.12], [8.766, 1.984, 2.285], [5.582, 2.192, 8.884], [6.626, 7.277, 3.288]], "N": [[7.791, 1.752, 0.763], [1.286, 5.755, 9.986], [9.243, 4.093, 10.004], [7.872, 6.78, 1.919], [10.194, 7.348, 3.247], [4.771, 5.086, 5.609], [4.501, 2.674, 7.527], [0.641, 0.466, 9.948], [4.896, 7.478, 7.249], [2.498, 6.655, 2.077]], "O": [[6.742, 9.64, 1.045], [5.154, 7.744, 2.083], [10.131, 8.138, 5.928], [0.144, 8.161, 9.532], [7.847, 8.798, 3.401], [4.554, 3.78, 2.571], [3.835, 4.952, 0.416], [6.222, 0.602, 9.154], [8.058, 1.127, 3.534], [9.948, 6.239, 7.897], [1.301, 3.084, 0.182], [7.762, 8.59, 7.447], [3.698, 0.93, 5.491], [7.285, 3.093, 9.001], [1.977, 1.197, 7.559], [9.654, 9.11, 1.377], [2.014, 7.311, 7.818], [4.236, 9.671, 0.606], [10.19, 10.024, 7.564], [7.263, 6.201, 7.771], [6.474, 5.314, 3.374], [3.835, 7.335, 4.434], [3.578, 5.26, 7.992], [2.498, 1.101, 1.411], [2.664, 3.385, 6.126], [3.542, 7.222, 9.825], [6.083, 7.95, 9.6], [6.295, 7.373, 4.972], [4.947, 2.621, 0.07], [6.533, 4.49, 0.806], [6.047, 10.266, 4.738], [0.037, 1.698, 2.006], [8.698, 4.133, 7.113], [1.111, 5.895, 4.537], [8.538, 9.95, 9.633], [9.894, 2.142, 8.125], [8.904, 6.037, 5.47], [8.383, 3.811, 2.109], [5.661, 2.519, 4.655], [2.975, 9.214, 2.787], [0.443, 4.945, 1.927], [4.58, 0.845, 2.895], [8.542, 10.163, 5.589]], "Si": [[6.506, 7.653, 8.005], [3.177, 1.919, 6.696], [10.187, 6.885, 4.899], [0.42, 4.449, 0.337], [3.571, 7.729, 2.902], [9.119, 9.184, 6.699], [7.474, 5.166, 2.109], [7.6, 10.231, 4.307], [3.585, 0.065, 1.909], [3.957, 4.184, 6.823], [0.548, 0.893, 8.268], [1.089, 1.584, 0.814], [4.936, 6.79, 5.595], [1.019, 6.151, 2.879], [8.958, 8.033, 2.347], [7.301, 0.358, 10.32], [8.654, 5.737, 7.054], [5.526, 8.69, 0.581], [9.972, 9.51, 10.212], [4.821, 3.861, 1.023], [2.77, 6.143, 0.418], [0.752, 6.877, 8.775], [8.887, 3.327, 8.472], [7.788, 3.352, 0.283], [4.975, 1.091, 4.462], [3.555, 6.873, 8.193]]}}, "run_times": ["a learned potential's quench at 7 K/ps in LAMMPS, 4 melts to a run, 4 runs (399 to 401 atoms): 3,647 to 5,802 s each on 4 vCPUs (AMD EPYC, Intel Xeon).", "a learned potential's quench of 6 small cells in LAMMPS (80 atoms): 298 s on 4 vCPUs (AMD EPYC).", "r²SCAN relaxation, 6 runs (80 to 83 atoms): 13 to 71 s each on 16 vCPUs (AMD EPYC, Intel Xeon).", "r²SCAN single point, 6 runs (80 to 83 atoms): 10 to 18 s each on 16 vCPUs (AMD EPYC, Intel Xeon).", "HSE06 single point, 6 runs (80 to 83 atoms): 11 to 20 s each on 16 vCPUs (AMD EPYC)."]}